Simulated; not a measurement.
{"formula": "Ca2Pt2Au", "space_group": "Immm", "property": "plasma frequency and Fermi velocity", "method": {"name": "r²SCAN", "program": "The DFT code and BoltzTraP2 26.3.1", "known_error": "In our tests on 28 metals, its plasma frequencies missed the measured ones by 13% in the median and were mostly too high, most of all in the magnets Fe and FeSn, at 1.7 and 2.6 times the measured."}, "notes": ["BoltzTraP2 interpolated the bands from 298 irreducible k-points. The sums over the Fermi surface are at 300 K, without spin–orbit coupling. The plasma frequency is Drude's, unscreened. All electrons are taken to have one mean free path λ, which isn't calculated. Correlations that make electrons heavier are left out."], "values": {"plasma_frequency_eV": 4.32, "rms_fermi_velocity_1e5_m_per_s": 6.68, "resistivity_times_mean_free_path_1e-16_ohm_m2": 19.3, "lowest_plasma_frequency_eV": 3.59, "highest_plasma_frequency_eV": 5.12, "resistivity_times_mean_free_path_along_best_axis_1e-16_ohm_m2": 14.9, "resistivity_times_mean_free_path_along_worst_axis_1e-16_ohm_m2": 29.8}, "structure": {"cell": {"a": 4.523, "b": 5.645, "c": 8.393}, "sites": [["Ca", "4i", 0, 0, 0.3001], ["Pt", "4g", 0, 0.2692, 0], ["Au", "2b", 0, 0.5, 0.5]], "relaxed_in": "r²SCAN", "starting_structure": "a guess, made by putting other elements into a structure that a learned potential had relaxed, and scaling its cell"}, "ground_state": {"method": "r²SCAN", "program": "dft", "energy_above_hull_meV_per_atom": 10, "magnetic_order": "none"}, "notes_on_the_results": {"notes": ["The plasma frequency is 5.12 eV along b, 4.12 along a and 3.59 along c, with a root mean square of 4.32. On their own k-mesh, these sums have 0.34 states per eV and atom at the Fermi level.", "The resistivity times λ is 14.9 × 10⁻¹⁶ Ω m² along b, 18.2 along a and 29.8 along c, with a harmonic mean of 19.3."]}, "run_times": {"this_property": ["r²SCAN single point with band energies, 3 runs (5 atoms, 576 k-points): from 15 s (bands at 115 k-points) to 28 s (bands at 298 k-points) on 4 vCPUs, summing to 70 s.", "BoltzTraP2, band interpolation and Boltzmann transport, 2 runs (5 atoms, 3 bands): 8 s (115 irreducible k-points) and 9 s (298 irreducible k-points) on 4 vCPUs (AMD EPYC).", "Together these used 5.8 vCPU-minutes."]}}